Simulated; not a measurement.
{"series": "Adsorption of compounds of W on bare AlN(10-10)", "what_changes": "the ligands", "about": "These values are gathered from the members' own records, and the series may have further members that aren't given here. A pair of members is compared in the methods that have both. The methods disagree on it if two put it in opposite orders, each by more than any stated margin, and it's otherwise too close to tell if one is within that margin. Signs are counted likewise. A percentage is null where the mean size is within the margin. Agreement between methods doesn't show that they're right.", "quantities": [{"quantity": "adsorption energy, in eV", "methods_and_checks": ["Plane-wave PAW DFT, with one adsorbate in a periodic slab's cell. A learned potential proposed the poses, r²SCAN+rVV10 relaxed the best, and the other functionals took its lowest structure, which they relaxed again on metals and left as it was elsewhere, so another form may be lower in them. Each value is for the lowest structure found in which the adsorbate stays whole, counted from the clean slab and the free adsorbate, and is negative for binding. A member that reacted in every start, or in effect in its lowest structure, is missing. Reactions weren't searched for and no barrier was calculated, so a member with no remark on a lower product may be only metastable too. Members can also differ in their cell, as each one's coverage shows, and unlike surfaces in their slab's thickness and in how fully they're ended."], "members": [{"member": "WCl5", "note": "1.1 per nm²; W bonded to the surface's N at 2.06 Å; the search also met a lower product of a reaction, at -6.48 eV in r²SCAN+rVV10; its class is unchecked against measurements", "r²SCAN+rVV10": -5.72, "rev-vdW-DF2": -5.28, "RPBE-D3": -5.26, "HSE06-D3": -6.21, "ωB97M-V": -5.87}, {"member": "WF6", "note": "1.1 per nm²; W bonded to the surface's N at 1.86 Å, with 2 W–F bonds much stretched; the search also met a lower product of a reaction, at -6.84 eV in r²SCAN+rVV10; its class is unchecked against measurements; its own record has a doubt", "r²SCAN+rVV10": -4.04, "rev-vdW-DF2": -3.51, "RPBE-D3": -3.26, "HSE06-D3": -4.01, "ωB97M-V": -4.04}, {"member": "W(CO)6", "note": "1.1 per nm²; C bonded to the surface's N at 1.35 Å, with 1 Al–N bond of the slab opened; the search also met a lower product of a reaction, at -6.17 eV in r²SCAN+rVV10; its class is unchecked against measurements", "r²SCAN+rVV10": -4.02, "rev-vdW-DF2": -3.51, "RPBE-D3": -3.02, "HSE06-D3": -4.12, "ωB97M-V": -3.56}, {"member": "W(NtBu)2(NMe2)2", "note": "0.6 per nm²; W bonded to the surface's N at 2.14 Å; the search also met a lower product of a reaction, at -5.21 eV in r²SCAN+rVV10; its class is unchecked against measurements", "r²SCAN+rVV10": -4.84, "rev-vdW-DF2": -4.31, "RPBE-D3": -4.4, "HSE06-D3": -5.25, "ωB97M-V": -5.23}], "agreement": {"margin": 0.05, "all methods": {"on_each_member's_sign": {"agree": 4, "disagree": 0}, "on_each_pair's_order": {"agree": 5, "disagree": 1}}, "rev-vdW-DF2 against r²SCAN+rVV10": {"on_each_member's_sign": {"agree": 4, "disagree": 0}, "on_each_pair's_order": {"agree": 5, "disagree": 0, "too_close_to_tell": 1}, "mean_difference": 0.502, "mean_absolute_difference_as_percent_of_the_mean_size": 10.8, "mean_absolute_difference_in_changes_between_members_as_percent_of_their_mean_size": 4.9}, "RPBE-D3 against r²SCAN+rVV10": {"on_each_member's_sign": {"agree": 4, "disagree": 0}, "on_each_pair's_order": {"agree": 5, "disagree": 0, "too_close_to_tell": 1}, "mean_difference": 0.67, "mean_absolute_difference_as_percent_of_the_mean_size": 14.4, "mean_absolute_difference_in_changes_between_members_as_percent_of_their_mean_size": 33.9}, "HSE06-D3 against r²SCAN+rVV10": {"on_each_member's_sign": {"agree": 4, "disagree": 0}, "on_each_pair's_order": {"agree": 5, "disagree": 0, "too_close_to_tell": 1}, "mean_difference": -0.243, "mean_absolute_difference_as_percent_of_the_mean_size": 5.5, "mean_absolute_difference_in_changes_between_members_as_percent_of_their_mean_size": 31.7}, "ωB97M-V against r²SCAN+rVV10": {"on_each_member's_sign": {"agree": 4, "disagree": 0}, "on_each_pair's_order": {"agree": 5, "disagree": 0, "too_close_to_tell": 1}, "mean_difference": -0.02, "mean_absolute_difference_as_percent_of_the_mean_size": 5.4, "mean_absolute_difference_in_changes_between_members_as_percent_of_their_mean_size": 45.8}}}]}